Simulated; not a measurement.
{"formula": "RaTe2", "space_group": "I4/mcm", "property": "orbital make-up of the electronic states", "method": {"name": "r²SCAN+rVV10, with Löwdin's projections of the states", "program": "our DFT code", "known_error": "In our tests on 61 crystals, our DFT code and VASP agreed within 0.05 eV on a centre and 1 point on a share nine times in ten, but another choice of orbitals often changes a share by 10 to 60% of itself, and typically moves a centre by 0.1 eV, or by 0.3 for an early metal's d and 0.7 for a metal's p."}, "notes": ["Our DFT code projects the states on free atoms' orbitals, made orthogonal by Löwdin's method, and our own script averages over energy, so counts and shares are approximate.", "A shell's centre is the mean energy of the middle 80% of its filled states, over all its element's atoms, and its marks are the means around their 10% and 90% points. Its count includes its share of the bonds, so a formally empty shell has one too.", "Energies are from the valence-band top, and states are counted down to −17 eV. A shell may have gaps between its marks, so its centre is a mean and needn't be a level. Weight in a distant band can pull a mark far out, and the centre too.", "The shares of the highest filled and the lowest empty state are means over any states that are degenerate with them. Those within 0.3 eV can differ, since a flatter band nearby can outweigh that state.", "The rest of the states lies in shells that aren't named, such as most elements' outer s, or in no orbital, as between the atoms. Most metals' empty p shells aren't projected on, so their neighbours' counts and shares take in part of that weight.", "The empty d shell of Ra is projected on for the shares, and not for the counts.", "The d shell of Ra is wide enough to take in part of the neighbours' states, so its weight in the filled states can be too high.", "These states are calculated without spin–orbit coupling, which would split Te 5p.", "The remaining notes are on the crystal's structure and ground state.", "Nearly all the compounds of Ra from which the hull is built are copies of like elements' compounds, so a missing competing phase is likelier than usual.", "Without spin–orbit coupling, a narrow gap in r²SCAN+rVV10 of a compound of Sb, Te, Hg or Tl can be too wide as well as too narrow."], "values": {"filled_shells": {"Te 5s": {"electrons_per_atom": 1.9, "centre_eV": -10.87, "lower_mark_eV": -12.6, "upper_mark_eV": -9.0}, "Te 5p": {"electrons_per_atom": 4.8, "centre_eV": -2.34, "lower_mark_eV": -4.6, "upper_mark_eV": -1.0}}, "shares_within_0.3_eV_of_the_valence_band_top_percent": {"Te 5p": 90, "Ra 6d": 8, "the rest": 1}, "shares_within_0.3_eV_of_the_conduction_band_bottom_percent": {"Te 5p": 65, "Ra 6d": 18, "Te 5s": 10, "the rest": 7}, "shares_of_the_highest_filled_state_percent": {"Te 5p": 96, "Ra 6d": 3, "the rest": 2}, "shares_of_the_lowest_empty_state_percent": {"Te 5p": 57, "Ra 6d": 21, "Te 5s": 14, "the rest": 8}}, "structure": {"cell": {"a": 7.326, "c": 9.236}, "sites": [["Ra", "4a", 0, 0, 0.25], ["Te", "8h", 0.1346, 0.6346, 0]], "relaxed_in": "r²SCAN+rVV10", "starting_structure": "a guess, made by putting other elements into another crystal's structure, with its cell estimated from like compounds, by learned potentials and a fit to DFT's volumes"}, "ground_state": {"method": "r²SCAN+rVV10", "program": "our DFT code", "energy_above_hull_meV_per_atom": 9, "magnetic_order": "none"}, "run_times": {"this_property": ["Our DFT code, r²SCAN+rVV10 single point with density of states, 2 runs (6 atoms, 6×6×6 k-mesh, 11×11×11 k-mesh for the density of states): 13 to 35 s each on 16 vCPUs (Intel Xeon).", "Of these, the runs added for the analysis of the shells (methods run: r²SCAN+rVV10) used 3.5 vCPU-minutes.", "Of these, the runs added for the analysis of the band edges (methods run: r²SCAN+rVV10) used 9.3 vCPU-minutes.", "A calculation may also rest on runs that weren't added for it."]}}